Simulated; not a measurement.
{"reaction": "Ni(tmeda)Cl2 + SiCl2 → Ni(SiCl3)(tmeda)Cl", "what": "Insertion in the gas: SiCl2 inserts into the Ni–Cl bond.", "abbreviations": {"tmeda": "tetramethylethylenediamine, C6H16N2"}, "about": "One reaction of two uncharged molecules in the gas. The first is a precursor for atomic layer or chemical vapour deposition, a fragment of one or the product of its earlier exchanges, and the other a co-reactant, etchant, by-product or radical that it may meet. Such reactions run where doses overlap, and are only analogues of those on a surface. The reaction was listed by rule, so the same pair may react faster in another way, and its molecules may never have been made. Each is taken as a monomer, though some, such as BH3 and many of Al's, dimerise. Formulas show which atoms are joined, and no multiple bonds.", "method": {"program": "PySCF 2.15.1, in Gaussian basis sets with density fitting. Elements beyond Kr have scalar-relativistic core potentials, and lighter ones no relativity.", "search": "The learned potential OrbMol-v2 searched each molecule's shapes, conformers and spins. It sought the path from random guesses with the bonds half made, and by drawing the free molecules together, and followed each saddle down on both sides. Isomers of one complex are taken to interconvert freely.", "structures": "The lowest few forms of each molecule and the lowest path's saddles were relaxed in ωB97X-D3(BJ), in def2-TZVP with def2-SVP on C and H. So were that path's intermediates, and the reactants' complex and the deepest one where the potential binds them by over 34 kJ/mol, in one whole spin. That functional also gave the harmonic vibrations (by finite differences), the dipoles, the Mayer bond orders and the Hirshfeld charges, whose free atoms are spherical, spin-restricted Hartree–Fock ones. A structure that is marked as repeated is ωB97X-V's instead, as are its vibrations.", "energies": "Single points on those structures in def2-TZVPD, with no counterpoise correction. ωB97M-V is the main method, and each molecule has the spin that is lowest in it. Open shells are unrestricted, and so is a singlet saddle, pair's complex or molecule with a partly filled d shell, where ωB97X-D3(BJ) finds that lower. Those states were tested for stability only in that functional, from which the others start. The d⁰ molecules of Cr, Ru and Os were tested too, unless a doubt says otherwise, but are taken as open shells only where all four functionals prefer that by 8 kJ/mol or more, since exact exchange favours it. Other singlet molecules are restricted and untested. r²SCAN has no exact exchange, and usually puts barriers too low. Spin–orbit coupling is left out, but for the levels of free O, OH and halogen atoms, which are from separate first-order PBE0 runs in our DFT code.", "thermal_terms": "Ideal gases at 1 bar, of rigid rotors with unscaled harmonic vibrations, each in one conformer. The entropy of modes under about 100 cm⁻¹ is damped by Grimme's formula. All the methods share these terms.", "rates": "Transition-state theory from the free reactants over each saddle, with Eckart's tunnelling. That is in series with their meeting, as hard spheres 5 Å across, and with the products' parting, by detailed balance with such a meeting (or for a single product, with its falling apart at kT/h). They're forward rates, in the limit of high pressure, with any complex in a steady state. An error of 10 kJ/mol changes one eightfold at 300 °C. The shared entropies' error can be tenfold too, and isn't in the spread."}, "known_errors": ["Against measurements on small molecules, ωB97M-V missed three of our five marks. Its reaction enthalpies are off by 7 kJ/mol on average (8%) in 27 cases with no transition metal, which passed, and by 20 (24%) in 14 with one, which missed. Its 16 rates of abstraction are off threefold on average, which passed. Its 12 other rates are off twentyfold, and their changes between like cases by 106%, which missed. The worst are its only two of transition metals: Ti(NMe2)4 with NH3 is ten million times too slow, for no known reason, and Fe(CO)4 with H2, which changes spin, 20,000 times too fast. Its 20 activation energies are off by 7 kJ/mol (42%), which missed. In that order CCSD(T), which lacks that Ti case, is off by 6%, 16%, elevenfold, eightfold and 21%. Four more cases have no calculated rate. Nearly all the rates are of silanes and germanes, and none is of Mo, W, Ru, Rh or Ir, nor of an exchange between centres, a silylation, an addition to an oxo or a transfer of O.", "In 47 random cases with a rate, most of them small, a separate search from other random starts gave one over ten times higher in 1 (2%), by 300,000 times, and over ten times lower in 2.", "DFT refines only the potential's lowest saddle for a stage, unless that fails. "], "molecules": {"Ni(tmeda)Cl2": {"spin": "triplet", "reacting_bonds": ["Ni–Cl 2.21 Å, order 0.83"], "charges_e": ["Ni +0.28"], "dipole_D": 8.09, "symmetry_number": 2}, "SiCl2": {"spin": "singlet", "dipole_D": 0.89, "symmetry_number": 2}, "Ni(SiCl3)(tmeda)Cl": {"spin": "triplet", "other_spins_over_it_kJ_mol": {"singlet": {"ωB97M-V": 13.4, "PW6B95-D3(BJ)": 10.6, "PBE0-D3(BJ)": 17.2, "r²SCAN-D4": -3.6}}, "reacting_bonds": ["Ni–Si 2.34 Å, order 0.89", "Si–Cl 2.10 Å, order 1.02"], "charges_e": ["Ni +0.18", "Si +0.17"], "dipole_D": 9.16, "symmetry_number": 1}}, "the_parted_bond_in_the_product": "Ni–Cl 3.82 Å, order 0.03", "reaction_enthalpy_at_298_K_kJ_mol": {"ωB97M-V": -133.5, "PW6B95-D3(BJ)": -141.6, "PBE0-D3(BJ)": -155.6, "r²SCAN-D4": -163.3, "range": "29.8 kJ/mol, 20% of their mean size", "signs": "agree"}, "of_which_zero_point_kJ_mol": 5.8, "reaction_entropy_at_298_K_J_mol_K": -179.4, "ωB97M-V_reaction_free_energy_at_1_bar_kJ_mol": {"100 °C": -65.6, "200 °C": -46.3, "300 °C": -27.0, "400 °C": -7.7}, "paths": [{"whole_spin": "triplet", "tries": 93, "path": "The lowest found. A lower one may exist.", "stages": [{"repeated": "So it was repeated in ωB97X-V, which gave any structure and vibrations here.", "no_barrier": "On the potential the free reactants can fall together into the product with no barrier. ωB97X-V single points at 26 places on that approach, from -16 to -157 kJ/mol over those molecules in their lowest spins (with the zero of the first run), show none over 4 kJ/mol, though one between two of them wouldn't show, and that functional and basis tend to bind more than ωB97M-V does."}], "lowest_complexes_found": [{"what": "the reactants' complex", "enthalpy_over_the_free_reactants_at_298_K_kJ_mol": {"ωB97M-V": -90.7, "PW6B95-D3(BJ)": -99.5, "PBE0-D3(BJ)": -107.1, "r²SCAN-D4": -116.3, "range": "25.6 kJ/mol, 25% of their mean size", "signs": "agree"}, "entropy_at_298_K_J_mol_K": -192.1, "parting": ["Ni–Cl 2.25 Å, order 0.73"], "forming": ["Ni–Si 2.29 Å, order 0.82", "Si–Cl 3.55 Å, order 0.02"], "other_bonds_between_the_two": ["N–Si 1.97 Å, order 0.68"], "charge_on_the_first_reactants_atoms_e": 0.0, "spin_on_them": 1.86}]}], "rates": {"no_saddle": "The methods enter only by the reaction's free energy, so their agreement says nothing of the rate's error.", "°C": [100, 200, 300, 400], "log10_rate_constant_cm3_per_molecule_and_s": {"hard spheres": [-9.6, -9.5, -9.5, -9.5]}, "ωB97M-V_log10_chance_per_collision": [0.0, 0.0, 0.0, 0.0], "ωB97M-V_limited_at_300_°C_by": "the reactants' meeting, so this is only a ceiling, and the need to line up can make the real rate far lower"}, "doubts": ["A single product has to lose its energy in collisions, so at a reactor's low pressure the rate can be far lower, or the product may fall apart in another way.", "Some of these results are doubtful; see the notes after them."], "notes_on_the_results": {"doubts": ["Ni(SiCl3)(tmeda)Cl is lower as a singlet in r²SCAN-D4 (4 kJ/mol), but every method's values are for the triplet."]}, "run_times": ["search over shapes, conformers and spins, with the learned potential OrbMol-v2, 2 runs (27 to 30 atoms): 150 to 178 s each on 16 vCPUs (AMD EPYC).", "ωB97X-D3(BJ) relaxations and vibrations, and single points in four functionals, in PySCF (27 atoms): 5,583 s on 16 vCPUs (Intel Xeon).", "search over shapes, conformers and spins, with the learned potential OrbMol-v2 (3 atoms): 10 s on 4 vCPUs (AMD EPYC).", "ωB97X-D3(BJ) relaxations and vibrations, and single points in four functionals, in PySCF (3 atoms): 74 s on 4 vCPUs (AMD EPYC).", "ωB97X-D3(BJ) relaxations and vibrations, and single points in four functionals, in PySCF (30 atoms): 7,741 s on 32 vCPUs (AMD EPYC).", "search for a reaction's path, with the learned potential OrbMol-v2 (30 atoms): 1,484 s on 16 vCPUs (AMD EPYC).", "ωB97X-D3(BJ) single points along a path, and a saddle search from its top, in PySCF (30 atoms): 28,651 s on 32 vCPUs (AMD EPYC).", "ωB97X-V single points along a path, in PySCF (30 atoms): 10,195 s on 32 vCPUs (AMD EPYC).", "ωB97X-D3(BJ) relaxation of a complex, its vibrations, and single points in four functionals, in PySCF (30 atoms): 7,345 s on 32 vCPUs (AMD EPYC)."]}